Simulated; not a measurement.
{"formula": "Na6RaO4", "space_group": "P4_2/nmc", "property": "orbital make-up of the electronic states", "method": {"name": "r²SCAN, with Löwdin's projections of the states", "program": "our DFT code", "known_error": "In our tests on 61 crystals, our DFT code and VASP agreed within 0.05 eV on a centre and 1 point on a share nine times in ten, but another choice of orbitals often changes a share by 10 to 60% of itself, and typically moves a centre by 0.1 eV, or by 0.3 for an early metal's d and 0.7 for a metal's p."}, "notes": ["Our DFT code projects the states on free atoms' orbitals, made orthogonal by Löwdin's method, and our own script averages over energy, so counts and shares are approximate.", "A shell's centre is the mean energy of the middle 80% of its filled states, over all its element's atoms, and its marks are the means around their 10% and 90% points. Its count includes its share of the bonds, so a formally empty shell has one too.", "What a shell has below the lowest energy that is counted, as in the 2s bands of N, O and F, is left out, so its count can be short.", "Energies are from the valence-band top, and states are counted down to −12 eV. A shell may have gaps between its marks, so its centre is a mean and needn't be a level. Weight in a distant band can pull a mark far out, and the centre too.", "The shares of the highest filled and the lowest empty state are means over any states that are degenerate with them. Those within 0.3 eV can differ, since a flatter band nearby can outweigh that state.", "The empty d shell of Ra is projected on for the shares, and not for the counts.", "The d shell of Ra is wide enough to take in part of the neighbours' states, so its weight in the filled states can be too high.", "The values leave out spin–orbit coupling.", "The remaining notes are on the crystal's structure and ground state.", "Nearly all the compounds of Ra from which the hull is built are copies of like elements' compounds, so a missing competing phase is likelier than usual.", "The gap in r²SCAN is typically 20 to 30% too narrow, by our tests."], "caution": "Some of these results are doubtful; see the notes after them.", "values": {"filled_shells": {"O 2p": {"electrons_per_atom": 5.4, "centre_eV": -0.79, "lower_mark_eV": -1.5, "upper_mark_eV": -0.2}}, "shares_within_0.3_eV_of_the_valence_band_top_percent": {"O 2p": 91, "Ra 6d": 2, "the rest": 7}, "shares_within_0.3_eV_of_the_conduction_band_bottom_percent": {"O 2p": 5, "Ra 6d": 1, "the rest": 94}, "shares_of_the_highest_filled_state_percent": {"O 2p": 93, "Ra 6d": 1, "the rest": 6}, "shares_of_the_lowest_empty_state_percent": {"O 2p": 1, "Ra 6d": 1, "the rest": 98}}, "structure": {"origin_choice": 2, "cell": {"a": 8.109, "c": 5.656}, "sites": [["Na", "4d", 0.25, 0.25, 0.2417], ["Na", "8f", 0.537, 0.463, 0.25], ["Ra", "2a", 0.75, 0.25, 0.75], ["O", "8g", 0.25, 0.0216, 0.4922]], "relaxed_in": "r²SCAN", "starting_structure": "a guess, made by putting other elements into another crystal's structure, with its cell estimated from like compounds, by learned potentials and a fit to DFT's volumes"}, "ground_state": {"method": "r²SCAN", "program": "our DFT code", "energy_above_hull_meV_per_atom": 44, "magnetic_order": "none"}, "notes_on_the_results": {"notes": ["The rest of the states lies in shells that aren't named, such as most elements' outer s, or in no orbital, as between the atoms. At the conduction-band bottom it is so large that the named shells are a poor description. Most metals' empty p shells aren't projected on, so their neighbours' counts and shares take in part of that weight."]}, "run_times": {"this_property": ["Our DFT code, r²SCAN single point with density of states, 2 runs (22 atoms, 45 k-points, 490-point k-mesh for the density of states): 32 to 41 s each on 16 vCPUs (Intel Xeon).", "Of these, the runs added for the analysis of the shells (methods run: r²SCAN) used 11 vCPU-minutes.", "Of these, the runs added for the analysis of the band edges (methods run: r²SCAN) used 8.5 vCPU-minutes.", "A calculation may also rest on runs that weren't added for it."]}}